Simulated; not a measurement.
{"formula": "ReOF3", "space_group": "P4_2/mnm", "property": "orbital make-up of the electronic states", "method": {"name": "r²SCAN+rVV10, with Löwdin's projections of the states", "program": "our DFT code", "known_error": "In our tests on 61 crystals, our DFT code and VASP agreed within 0.05 eV on a centre and 1 point on a share nine times in ten, but another choice of orbitals often changes a share by 10 to 60% of itself, and typically moves a centre by 0.1 eV, or by 0.3 for an early metal's d and 0.7 for a metal's p."}, "notes": ["Our DFT code projects the states on free atoms' orbitals, made orthogonal by Löwdin's method, and our own script averages over energy, so counts and shares are approximate.", "A shell's centre is the mean energy of the middle 80% of its filled states, over all its element's atoms, and its marks are the means around their 10% and 90% points. Its count includes its share of the bonds, so a formally empty shell has one too.", "What a shell has below the lowest energy that is counted, as in the 2s bands of N, O and F, is left out, so its count can be short.", "Energies are from the Fermi level, and states are counted down to −12 eV. A shell may have gaps between its marks, so its centre is a mean and needn't be a level. Weight in a distant band can pull a mark far out, and the centre too.", "Densities of states are of both spins, and are converged to about 5%, except beside narrow peaks and in dips. Those at the Fermi level are averaged over about 0.1 eV, so beside a steep edge they take in its tail.", "The rest of the states lies in shells that aren't named, such as most elements' outer s, or in no orbital, as between the atoms. Most metals' empty p shells aren't projected on, so their neighbours' counts and shares take in part of that weight.", "These states are calculated without spin–orbit coupling, which would split Re 5d."], "caution": "The crystal's structure or ground state is in some doubt; see the notes after the results.", "values": {"filled_shells": {"Re 5d": {"electrons_per_atom": 4.2, "centre_eV": -5.6, "lower_mark_eV": -8.5, "upper_mark_eV": -0.7}, "O 2p": {"electrons_per_atom": 4.7, "centre_eV": -5.49, "lower_mark_eV": -8.9, "upper_mark_eV": -3.4}, "F 2p": {"electrons_per_atom": 5.4, "centre_eV": -5.39, "lower_mark_eV": -7.9, "upper_mark_eV": -3.4}}, "states_at_the_fermi_level_per_eV_per_atom": 0.25, "mean_states_per_eV_per_atom_in_ranges_from_the_fermi_level": {"−1.5 to 0 eV": 0.13, "−0.3 to 0 eV": 0.25, "0 to 0.3 eV": 0.29, "0 to 1.5 eV": 0.23}, "shares_at_the_fermi_level_percent": {"Re 5d": 69, "F 2p": 20, "O 2p": 10, "the rest": 2}, "states_at_the_fermi_level_per_eV_per_atom_of_its_element": {"Re 5d": 0.86, "O 2p": 0.12, "F 2p": 0.082}}, "structure": {"cell": {"a": 8.145, "c": 3.698}, "sites": [["Re", "4f", 0.1116, 0.1116, 0], ["O", "4g", 0.389, 0.611, 0], ["F", "4g", 0.1389, 0.8611, 0], ["F", "8i", 0.1045, 0.3383, 0]], "relaxed_in": "r²SCAN+rVV10", "starting_structure": "a guess, made by putting other elements into another crystal's structure, and relaxing or resizing it with learned potentials"}, "ground_state": {"method": "r²SCAN+rVV10", "program": "our DFT code", "energy_above_hull_meV_per_atom": 25, "magnetic_order": "none"}, "notes_on_the_results": {"notes": ["Within 1.5 eV of the Fermi level the density of states, per eV and atom and averaged over about 0.1 eV, is highest (0.55) at the lower end of that range. Within 1.5 eV of the Fermi level it is lowest (0.065) at −0.80 eV.", "The remaining notes are on the crystal's structure and ground state.", "In our runs, under 1% of the halogen-rich crystals that began from a measured structure were metals without moments. So the real crystal may distort, split its valences or take moments, and have a gap, though HSE06 seldom opened one in such a metal's own structure.", "Spin–orbit coupling takes the ground state's density of states at the Fermi level from 0.25 to 0.19 per eV per atom."]}, "run_times": {"this_property": ["Our DFT code, r²SCAN+rVV10 single point with density of states (20 atoms, 250 k-points, 1,152-point k-mesh for the density of states): 44 s on 16 vCPUs (Intel Xeon)."]}}